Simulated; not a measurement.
{"formula": "La3MnC3", "space_group": "Cmcm", "property": "magnetocrystalline anisotropy and orbital moments", "method": {"name": "r²SCAN with spin–orbit coupling, in the projected form, by second variation, summed by tetrahedra", "program": "dft", "known_error": "On 20 ferromagnetic metals in our tests, given their measured structures and orders, it had the measured easy direction for 16 and the anisotropy constant within a factor of two for 10, but another order can reverse its sign. r²SCAN has no unique form for spins that can tilt. On 60 random magnets with small cells, in the DFT code but with smearing, older PAW data and coarser k-meshes, the spin–orbit part in its multicollinear form, which we trust less, differed from the projected form's by a median of 21%, and had the other sign for 6. In the projected form, second variation came within 10% of self-consistent runs for 56 of the 58 of those that had both."}, "notes": ["The anisotropy is for 0 K, and includes the dipolar energy. We haven't tested the orbital moments against measurements.", "An element's sites are numbered as they come in the structure.", "The remaining notes are on the crystal's structure and ground state.", "r²SCAN can give a metal moments that are too large, or that the real one lacks, and can choose the wrong order."], "structure": {"cell": {"a": 8.798, "b": 10.766, "c": 5.532}, "sites": [["La", "4c", 0, 0.1105, 0.25], ["La", "8g", 0.2035, 0.378, 0.25], ["Mn", "4c", 0, 0.7018, 0.25], ["C", "4c", 0, 0.8734, 0.25], ["C", "8g", 0.1851, 0.6339, 0.25]], "relaxed_in": "r²SCAN", "starting_structure": "a guess, made by putting other elements into a known structure and scaling its cell"}, "values": {"anisotropy_constant_MJ_per_m3": 0.047, "anisotropy_energy_meV_per_magnetic_atom": 0.038, "easy_axis": "c", "hard_axis": "a", "direction_is_clear_of_the_k_point_error": false, "orbital_moments_μB": {"spins along c": {"La1": -0.002, "Mn": -0.007, "C2": 0.0}, "spins along b": {"La1": -0.003, "Mn": 0.0, "C2": -0.003}}}, "ground_state": {"method": "r²SCAN", "program": "dft", "energy_above_hull_meV_per_atom": 94, "magnetic_order": "antiferromagnetic"}, "notes_on_the_results": {"notes": ["In the calculated order, spins are opposed in all of the Mn–Mn pairs at 5.15 Å and in all at 5.30 Å. The real crystal's pattern can be another.", "Spin–orbit coupling is added to the collinear state by second variation. In r²SCAN the spin moments within atomic spheres are Mn ±0.73, C1 ±0.03, C2 ±0.08 μB.", "The easiest direction comes out as c. Spins along b cost 0.0382 meV per magnetic atom more, and along a, the hardest, 0.0535. The barrier between the first two is K = 0.047 MJ/m³, to within about 0.035 from the k-points and how they are summed. K is too near its error, so which direction is easier isn't settled.", "In meV per magnetic atom, the energy along b less that along c is made of +0.046 from spin–orbit coupling in second variation with smearing, −0.009 from removing the smearing and +0.001 from the dipolar fields between the atoms (without a sample's shape). Half the change in each element's spin–orbit energy is La +0.018, Mn +0.027, C +0.001. That splits what two elements cause together equally between them, and would add up to the first part if second order were exact.", "Orbital moments are means over a site's atoms, projected on orthogonalised (Löwdin) atomic orbitals, in second variation, and positive where parallel to the atom's spin.", "The dipolar part is summed over the spin density of the run without spin–orbit coupling. It leaves out each atom's field on itself, taking an atom to be all the points that lie nearest to it. With touching spheres as the atoms, it would be +0.0026 meV per magnetic atom, in place of +0.0010.", "In its projected form, r²SCAN sees the spin density only along the direction that is being tested, so a tilt of the spins away from that direction has no exchange field.", "The finest k-mesh has 1,728 points. The directions' energies are summed on it by tetrahedra, which have no smearing but converge more slowly with the k-mesh. The density, the spin and orbital moments and the elements' shares have a Gaussian smearing of 0.1 eV. The PAW data and the cutoff, of 528 eV, are the defaults of the DFT code."]}, "run_times": {"this_property": ["r²SCAN single point (14 atoms, 216 k-points, spin-polarised): 1.9 min on 8 vCPUs (Intel Xeon).", "NumPy and SciPy, dipolar sum over the spin density: 15 s on 8 vCPUs (Intel Xeon).", "r²SCAN single point with force-theorem magnetic anisotropy, continued from the converged state (14 atoms, 216 k-points, 1,728-point k-mesh for the non-self-consistent bands, spin-polarised): 19 min on 8 vCPUs (Intel Xeon).", "Together these used 2.9 vCPU-hours."]}}